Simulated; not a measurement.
{"series": "Wet etching by H₂O₂ with HCl, as an oxidant, with 3 further water molecules: Si–H, with F or GeH₃ on the centre", "what_changes": "the number of GeH₃ groups on the centre", "about": "These values are gathered from the members' own records, and the series may have further members that aren't given here. A pair of members is compared in the methods that have both. The methods disagree on it if two put it in opposite orders, each by more than any stated margin, and it's otherwise too close to tell if one is within that margin. Signs are counted likewise. A percentage is null where the mean size is within the margin. Agreement between methods doesn't show that they're right.", "quantities": [{"quantity": "the free-energy barrier at 25 °C, in kJ/mol, as the largest rise from the separate reactants, their complex or an intermediate", "methods_and_checks": ["Each cluster is a free molecule, whose name gives the bond that breaks after a dash, or as atoms 1 and 2 of its SMILES, and one step's rate isn't a film's etch rate. The functionals' values are def2-TZVPD single points by PySCF 2.15.1, in SMD water unless another continuum is named, on B3LYP-D4's structures, which a learned potential proposed, and with B3LYP-D4's vibrations. Any CCSD(T) is Psi4 1.11's DLPNO, with MP2's correction to the basis limit and ωB97M-V's solvation. The separate reactants are the cluster alone, and the etchant with its waters, each at 1 mol/L but for water, which is pure. Every method's barrier is along the path whose top is the lowest found by ωB97M-V, though it may start from a minimum beside that path, and every method's highest free energy is on that same path, which needn't be the lowest by the other methods. These calculations missed their check against measurements. ωB97M-V's barriers are 13 kJ/mol (17%) off on average for molecules in water, and order 49 of 53 clearly different pairs rightly, but its differences are about as far off as the measured ones are large. Against films' etch rates it's 27 kJ/mol (30%) off for Si, Ge and their compounds, and 44 (54%) too low for metals' oxides. It orders only 24 of 35 clear pairs of films rightly, and wrongly makes nitride faster than silica in dilute HF, and Ge slower than Si in H₂O₂.", "In our oxidations by peroxides, ωB97M-V is on average 14 kJ/mol (about 12% of the barrier) above CCSD(T) at 100 highest saddles whose O–O is over 1.7 Å, by up to 49, but on average level with it at 292 shorter ones. So a barrier with a long O–O is probably too high, and its choice between two mechanisms with unlike O–O lengths is unreliable.", "The products' complex is the lowest oxidised form that was found, which may lie further steps beyond the last saddle.", "The etchant's parts start together, and the cost of bringing them together from a dilute bath is left out."], "members": [{"member": "SiF₃–H", "note": "Oxidation in several steps. Its zero leaves out the coming together of Cl⁻, H₃O⁺ and H₂O₂ from a dilute bath, whose free energy is +42 kJ/mol by ωB97M-V at 1 mol/L, from three waters round each.", "ωB97M-V": 96.0, "PBE0-D3(BJ)": 79.1, "r²SCAN-D4": 44.8, "LC-ωPBE-D3(BJ)": 111.5, "CCSD(T)": 93.2, "ωB97M-V in C-PCM": 107.3}, {"member": "Si(GeH₃)₃–H", "note": "Oxidation in one step. Its zero leaves out the coming together of Cl⁻, H₃O⁺ and H₂O₂ from a dilute bath, whose free energy is +42 kJ/mol by ωB97M-V at 1 mol/L, from three waters round each.", "ωB97M-V": 138.5, "PBE0-D3(BJ)": 115.4, "r²SCAN-D4": 83.6, "LC-ωPBE-D3(BJ)": 158.0, "ωB97M-V in C-PCM": 140.1}], "agreement": {"margin": 4.0, "all methods": {"on_each_member's_sign": {"agree": 2, "disagree": 0}, "on_each_pair's_order": {"agree": 1, "disagree": 0}}, "PBE0-D3(BJ) against ωB97M-V": {"on_each_member's_sign": {"agree": 2, "disagree": 0}, "on_each_pair's_order": {"agree": 1, "disagree": 0}, "mean_difference": -20.0, "mean_absolute_difference_as_percent_of_the_mean_size": 17.1, "mean_absolute_difference_in_changes_between_members_as_percent_of_their_mean_size": 14.6}, "r²SCAN-D4 against ωB97M-V": {"on_each_member's_sign": {"agree": 2, "disagree": 0}, "on_each_pair's_order": {"agree": 1, "disagree": 0}, "mean_difference": -53.1, "mean_absolute_difference_as_percent_of_the_mean_size": 45.2, "mean_absolute_difference_in_changes_between_members_as_percent_of_their_mean_size": 8.7}, "LC-ωPBE-D3(BJ) against ωB97M-V": {"on_each_member's_sign": {"agree": 2, "disagree": 0}, "on_each_pair's_order": {"agree": 1, "disagree": 0}, "mean_difference": 17.5, "mean_absolute_difference_as_percent_of_the_mean_size": 14.9, "mean_absolute_difference_in_changes_between_members_as_percent_of_their_mean_size": 9.4}, "ωB97M-V in C-PCM against ωB97M-V": {"on_each_member's_sign": {"agree": 2, "disagree": 0}, "on_each_pair's_order": {"agree": 1, "disagree": 0}, "mean_difference": 6.45, "mean_absolute_difference_as_percent_of_the_mean_size": 5.5, "mean_absolute_difference_in_changes_between_members_as_percent_of_their_mean_size": 22.8}}}, {"quantity": "the path's highest free energy above the separate reactants at 25 °C, in kJ/mol", "methods_and_checks": ["Each cluster is a free molecule, whose name gives the bond that breaks after a dash, or as atoms 1 and 2 of its SMILES, and one step's rate isn't a film's etch rate. The functionals' values are def2-TZVPD single points by PySCF 2.15.1, in SMD water unless another continuum is named, on B3LYP-D4's structures, which a learned potential proposed, and with B3LYP-D4's vibrations. Any CCSD(T) is Psi4 1.11's DLPNO, with MP2's correction to the basis limit and ωB97M-V's solvation. The separate reactants are the cluster alone, and the etchant with its waters, each at 1 mol/L but for water, which is pure. Every method's barrier is along the path whose top is the lowest found by ωB97M-V, though it may start from a minimum beside that path, and every method's highest free energy is on that same path, which needn't be the lowest by the other methods. These calculations missed their check against measurements. ωB97M-V's barriers are 13 kJ/mol (17%) off on average for molecules in water, and order 49 of 53 clearly different pairs rightly, but its differences are about as far off as the measured ones are large. Against films' etch rates it's 27 kJ/mol (30%) off for Si, Ge and their compounds, and 44 (54%) too low for metals' oxides. It orders only 24 of 35 clear pairs of films rightly, and wrongly makes nitride faster than silica in dilute HF, and Ge slower than Si in H₂O₂.", "In our oxidations by peroxides, ωB97M-V is on average 14 kJ/mol (about 12% of the barrier) above CCSD(T) at 100 highest saddles whose O–O is over 1.7 Å, by up to 49, but on average level with it at 292 shorter ones. So a barrier with a long O–O is probably too high, and its choice between two mechanisms with unlike O–O lengths is unreliable.", "The products' complex is the lowest oxidised form that was found, which may lie further steps beyond the last saddle.", "The etchant's parts start together, and the cost of bringing them together from a dilute bath is left out."], "members": [{"member": "SiF₃–H", "ωB97M-V": 96.0, "PBE0-D3(BJ)": 79.1, "r²SCAN-D4": 44.8, "LC-ωPBE-D3(BJ)": 111.5, "CCSD(T)": 93.2, "ωB97M-V in C-PCM": 107.3}, {"member": "Si(GeH₃)₃–H", "ωB97M-V": 138.5, "PBE0-D3(BJ)": 115.4, "r²SCAN-D4": 83.6, "LC-ωPBE-D3(BJ)": 158.0, "ωB97M-V in C-PCM": 140.1}], "agreement": {"margin": 4.0, "all methods": {"on_each_member's_sign": {"agree": 2, "disagree": 0}, "on_each_pair's_order": {"agree": 1, "disagree": 0}}, "PBE0-D3(BJ) against ωB97M-V": {"on_each_member's_sign": {"agree": 2, "disagree": 0}, "on_each_pair's_order": {"agree": 1, "disagree": 0}, "mean_difference": -20.0, "mean_absolute_difference_as_percent_of_the_mean_size": 17.1, "mean_absolute_difference_in_changes_between_members_as_percent_of_their_mean_size": 14.6}, "r²SCAN-D4 against ωB97M-V": {"on_each_member's_sign": {"agree": 2, "disagree": 0}, "on_each_pair's_order": {"agree": 1, "disagree": 0}, "mean_difference": -53.1, "mean_absolute_difference_as_percent_of_the_mean_size": 45.2, "mean_absolute_difference_in_changes_between_members_as_percent_of_their_mean_size": 8.7}, "LC-ωPBE-D3(BJ) against ωB97M-V": {"on_each_member's_sign": {"agree": 2, "disagree": 0}, "on_each_pair's_order": {"agree": 1, "disagree": 0}, "mean_difference": 17.5, "mean_absolute_difference_as_percent_of_the_mean_size": 14.9, "mean_absolute_difference_in_changes_between_members_as_percent_of_their_mean_size": 9.4}, "ωB97M-V in C-PCM against ωB97M-V": {"on_each_member's_sign": {"agree": 2, "disagree": 0}, "on_each_pair's_order": {"agree": 1, "disagree": 0}, "mean_difference": 6.45, "mean_absolute_difference_as_percent_of_the_mean_size": 5.5, "mean_absolute_difference_in_changes_between_members_as_percent_of_their_mean_size": 22.8}}}]}